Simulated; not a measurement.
{"series": "Wet etching by F⁻, with 3 further water molecules: MO₂(OH)–NHMO₂OH", "what_changes": "the element M", "about": "These values are gathered from the members' own records, and the series may have further members that aren't given here. A pair of members is compared in the methods that have both. The methods disagree on it if two put it in opposite orders, each by more than any stated margin, and it's otherwise too close to tell if one is within that margin. Signs are counted likewise. A percentage is null where the mean size is within the margin. Agreement between methods doesn't show that they're right.", "quantities": [{"quantity": "the free-energy barrier at 25 °C, in kJ/mol, as the largest rise from the separate reactants, their complex or an intermediate", "methods_and_checks": ["Each cluster is a free molecule, whose name gives the bond that breaks after a dash, or as atoms 1 and 2 of its SMILES, and one step's rate isn't a film's etch rate. The functionals' values are def2-TZVPD single points by PySCF 2.15.1, in SMD water unless another continuum is named, on B3LYP-D4's structures, which a learned potential proposed, and with B3LYP-D4's vibrations. Any CCSD(T) is Psi4 1.11's DLPNO, with MP2's correction to the basis limit and ωB97M-V's solvation. The separate reactants are the cluster alone, and the etchant with its waters, each at 1 mol/L but for water, which is pure. Every method's barrier is along the path whose top is the lowest found by ωB97M-V, though it may start from a minimum beside that path, and every method's highest free energy is on that same path, which needn't be the lowest by the other methods. These calculations missed their check against measurements. ωB97M-V's barriers are 13 kJ/mol (17%) off on average for molecules in water, and order 49 of 53 clearly different pairs rightly, but its differences are about as far off as the measured ones are large. Against films' etch rates it's 27 kJ/mol (30%) off for Si, Ge and their compounds, and 44 (54%) too low for metals' oxides. It orders only 24 of 35 clear pairs of films rightly, and wrongly makes nitride faster than silica in dilute HF, and Ge slower than Si in H₂O₂.", "A metal starts with at most four neighbours here, fewer than it has in many solids, and so may react far more easily than its film. Its levels include its uptake of water, which is taken to be fast, so they aren't like for like with a nonmetal's. It can take up only the case's own few waters, which it shares with any second metal, so it may still have too few."], "members": [{"member": "MoO₂(OH)–NHMoO₂OH", "note": "Binding first.", "ωB97M-V": 27.0, "PBE0-D3(BJ)": 8.4, "r²SCAN-D4": 16.0, "LC-ωPBE-D3(BJ)": 23.9, "ωB97M-V in C-PCM": 34.7}, {"member": "WO₂(OH)–NHWO₂OH", "note": "Binding first.", "ωB97M-V": 34.0, "PBE0-D3(BJ)": 15.8, "r²SCAN-D4": 21.4, "LC-ωPBE-D3(BJ)": 32.9, "ωB97M-V in C-PCM": 52.8}], "agreement": {"margin": 4.0, "all methods": {"on_each_member's_sign": {"agree": 2, "disagree": 0}, "on_each_pair's_order": {"agree": 1, "disagree": 0}}, "PBE0-D3(BJ) against ωB97M-V": {"on_each_member's_sign": {"agree": 2, "disagree": 0}, "on_each_pair's_order": {"agree": 1, "disagree": 0}, "mean_difference": -18.4, "mean_absolute_difference_as_percent_of_the_mean_size": 60.3, "mean_absolute_difference_in_changes_between_members_as_percent_of_their_mean_size": 5.7}, "r²SCAN-D4 against ωB97M-V": {"on_each_member's_sign": {"agree": 2, "disagree": 0}, "on_each_pair's_order": {"agree": 1, "disagree": 0}, "mean_difference": -11.8, "mean_absolute_difference_as_percent_of_the_mean_size": 38.7, "mean_absolute_difference_in_changes_between_members_as_percent_of_their_mean_size": 22.9}, "LC-ωPBE-D3(BJ) against ωB97M-V": {"on_each_member's_sign": {"agree": 2, "disagree": 0}, "on_each_pair's_order": {"agree": 1, "disagree": 0}, "mean_difference": -2.1, "mean_absolute_difference_as_percent_of_the_mean_size": 6.9, "mean_absolute_difference_in_changes_between_members_as_percent_of_their_mean_size": 28.6}, "ωB97M-V in C-PCM against ωB97M-V": {"on_each_member's_sign": {"agree": 2, "disagree": 0}, "on_each_pair's_order": {"agree": 1, "disagree": 0}, "mean_difference": 13.2, "mean_absolute_difference_as_percent_of_the_mean_size": 43.4, "mean_absolute_difference_in_changes_between_members_as_percent_of_their_mean_size": 158.6}}}, {"quantity": "the path's highest free energy above the separate reactants at 25 °C, in kJ/mol", "methods_and_checks": ["Each cluster is a free molecule, whose name gives the bond that breaks after a dash, or as atoms 1 and 2 of its SMILES, and one step's rate isn't a film's etch rate. The functionals' values are def2-TZVPD single points by PySCF 2.15.1, in SMD water unless another continuum is named, on B3LYP-D4's structures, which a learned potential proposed, and with B3LYP-D4's vibrations. Any CCSD(T) is Psi4 1.11's DLPNO, with MP2's correction to the basis limit and ωB97M-V's solvation. The separate reactants are the cluster alone, and the etchant with its waters, each at 1 mol/L but for water, which is pure. Every method's barrier is along the path whose top is the lowest found by ωB97M-V, though it may start from a minimum beside that path, and every method's highest free energy is on that same path, which needn't be the lowest by the other methods. These calculations missed their check against measurements. ωB97M-V's barriers are 13 kJ/mol (17%) off on average for molecules in water, and order 49 of 53 clearly different pairs rightly, but its differences are about as far off as the measured ones are large. Against films' etch rates it's 27 kJ/mol (30%) off for Si, Ge and their compounds, and 44 (54%) too low for metals' oxides. It orders only 24 of 35 clear pairs of films rightly, and wrongly makes nitride faster than silica in dilute HF, and Ge slower than Si in H₂O₂.", "A metal starts with at most four neighbours here, fewer than it has in many solids, and so may react far more easily than its film. Its levels include its uptake of water, which is taken to be fast, so they aren't like for like with a nonmetal's. It can take up only the case's own few waters, which it shares with any second metal, so it may still have too few."], "members": [{"member": "MoO₂(OH)–NHMoO₂OH", "ωB97M-V": -16.7, "PBE0-D3(BJ)": -9.3, "r²SCAN-D4": -31.7, "LC-ωPBE-D3(BJ)": -14.9, "ωB97M-V in C-PCM": -37.6}, {"member": "WO₂(OH)–NHWO₂OH", "ωB97M-V": -35.3, "PBE0-D3(BJ)": -29.4, "r²SCAN-D4": -49.7, "LC-ωPBE-D3(BJ)": -35.2, "ωB97M-V in C-PCM": -67.9}], "agreement": {"margin": 4.0, "all methods": {"on_each_member's_sign": {"agree": 2, "disagree": 0}, "on_each_pair's_order": {"agree": 1, "disagree": 0}}, "PBE0-D3(BJ) against ωB97M-V": {"on_each_member's_sign": {"agree": 2, "disagree": 0}, "on_each_pair's_order": {"agree": 1, "disagree": 0}, "mean_difference": 6.65, "mean_absolute_difference_as_percent_of_the_mean_size": 25.6, "mean_absolute_difference_in_changes_between_members_as_percent_of_their_mean_size": 8.1}, "r²SCAN-D4 against ωB97M-V": {"on_each_member's_sign": {"agree": 2, "disagree": 0}, "on_each_pair's_order": {"agree": 1, "disagree": 0}, "mean_difference": -14.7, "mean_absolute_difference_as_percent_of_the_mean_size": 56.5, "mean_absolute_difference_in_changes_between_members_as_percent_of_their_mean_size": 3.2}, "LC-ωPBE-D3(BJ) against ωB97M-V": {"on_each_member's_sign": {"agree": 2, "disagree": 0}, "on_each_pair's_order": {"agree": 1, "disagree": 0}, "mean_difference": 0.95, "mean_absolute_difference_as_percent_of_the_mean_size": 3.7, "mean_absolute_difference_in_changes_between_members_as_percent_of_their_mean_size": 9.1}, "ωB97M-V in C-PCM against ωB97M-V": {"on_each_member's_sign": {"agree": 2, "disagree": 0}, "on_each_pair's_order": {"agree": 1, "disagree": 0}, "mean_difference": -26.8, "mean_absolute_difference_as_percent_of_the_mean_size": 102.9, "mean_absolute_difference_in_changes_between_members_as_percent_of_their_mean_size": 62.9}}}]}